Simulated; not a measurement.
{"material": "amorphous Si₇₈Ta₂₂ oxide", "family": "silicate, aluminate and oxynitride glasses", "design": {"Al": 0, "Mg": 0, "Sr": 0, "La": 0, "Y": 0, "Sc": 0, "Ta": 22, "Ti": 0, "nitrogen": 0}, "nominal_atomic_percent": {"Si": 25.08, "Ta": 7.07, "O": 67.85}, "method": "One small cell of this glass, which a learned potential quenched from the melt. r²SCAN in the DFT code relaxed the atoms without spin, in a cell whose volume the potential had set, and HSE06 was run on the result. A gap lies between a cell's highest filled and lowest empty levels at Γ, so tail and defect states count. The formation energy is from the elements' crystals and O₂ and N₂ molecules, with no correction. The quench is many orders of magnitude faster than any real melt's, and the glass has no hydrogen or pores, so a deposited film may be denser or lighter. This composition may crystallise or unmix when it is really melted.", "check_against_measurements": "None of these values has been checked against measurements.", "atoms_in_the_cell": {"O": 55, "Si": 20, "Ta": 6}, "shows_crystalline_order": false, "formation_energy_ev_per_atom": -2.922, "r2scan_gap_ev": 4.508, "hse06_gap_ev": 5.688, "relaxation": {"converged": true, "steps": 6, "energy_change_ev": -0.215, "largest_force_left_ev_per_angstrom": 0.029}, "structure_from_the_learned_potential": {"cubic_cell_side_angstrom": 10.809, "positions_angstrom": {"O": [[4.382, 4.495, 9.029], [6.092, 9.6, 6.04], [5.248, 5.862, 5.522], [5.558, 3.362, 6.275], [2.33, 6.807, 4.536], [8.052, 1.057, 8.688], [9.284, 3.401, 7.008], [0.715, 1.835, 7.516], [2.862, 9.213, 3.662], [0.385, 3.707, 5.604], [6.216, 8.85, 0.993], [6.698, 3.216, 9.306], [1.851, 3.806, 8.943], [6.68, 8.56, 3.628], [9.919, 10.317, 9.579], [9.237, 3.872, 1.231], [2.645, 5.909, 10.415], [8.692, 8.122, 2.078], [2.4, 1.347, 9.604], [0.48, 2.648, 2.342], [7.875, 10.766, 4.373], [10.162, 0.372, 2.925], [7.882, 1.84, 0.476], [9.828, 1.422, 5.323], [6.336, 5.509, 10.463], [3.612, 10.402, 6.255], [1.668, 9.701, 9.797], [8.303, 2.217, 3.126], [2.645, 6.021, 7.729], [4.412, 5.203, 1.456], [4.089, 7.898, 6.569], [7.368, 9.488, 9.526], [0.738, 8.987, 6.008], [0.006, 7.991, 8.761], [6.653, 6.473, 2.064], [3.875, 1.947, 4.812], [9.965, 5.021, 3.796], [5.855, 0.864, 10.113], [1.835, 4.807, 1.878], [6.54, 5.318, 7.771], [1.448, 0.472, 1.116], [3.167, 4.332, 5.71], [7.666, 4.827, 5.4], [10.733, 8.632, 0.572], [3.344, 2.296, 7.365], [3.828, 10.311, 0.22], [2.751, 7.243, 1.941], [1.842, 0.814, 3.67], [6.658, 3.843, 1.752], [9.792, 6.553, 6.372], [5.221, 10.7, 3.813], [0.461, 8.02, 3.05], [10.417, 6.207, 1.348], [4.882, 9.447, 8.501], [8.856, 9.577, 7.317]], "Si": [[3.982, 2.969, 6.032], [0.782, 1.065, 2.477], [10.498, 2.455, 6.411], [7.064, 8.031, 2.149], [8.003, 2.923, 1.68], [9.041, 0.994, 3.945], [2.861, 5.08, 9.034], [5.989, 4.64, 9.138], [6.271, 4.828, 6.226], [2.363, 0.091, 10.634], [7.159, 1.787, 9.835], [6.494, 9.92, 4.479], [2.065, 2.297, 8.348], [2.922, 5.802, 1.213], [2.069, 7.862, 3.296], [6.019, 5.254, 1.245], [4.7, 9.342, 6.881], [0.178, 9.146, 9.908], [8.518, 10.307, 8.752], [10.241, 7.746, 1.8]], "Ta": [[10.76, 4.503, 2.179], [3.406, 6.231, 5.962], [10.263, 8.314, 6.985], [5.555, 9.842, 10.25], [3.421, 0.096, 4.445], [9.551, 4.833, 5.674]]}}, "structure_relaxed_by_dft": {"cubic_cell_side_angstrom": 10.809, "positions_angstrom": {"O": [[4.382, 4.557, 8.947], [6.105, 9.607, 6.01], [5.254, 5.836, 5.566], [5.564, 3.332, 6.288], [2.327, 6.728, 4.517], [8.073, 1.05, 8.729], [9.298, 3.408, 6.974], [0.718, 1.855, 7.505], [2.858, 9.171, 3.719], [0.362, 3.669, 5.524], [6.233, 8.883, 0.969], [6.617, 3.164, 9.328], [1.851, 3.872, 8.871], [6.697, 8.564, 3.599], [9.794, 10.235, 9.743], [9.233, 3.891, 1.208], [2.674, 5.948, 10.394], [8.716, 8.19, 2.024], [2.356, 1.454, 9.657], [0.448, 2.637, 2.416], [7.866, 10.78, 4.343], [10.152, 0.358, 2.919], [7.871, 1.855, 0.502], [9.818, 1.412, 5.325], [6.327, 5.495, 10.448], [3.615, 10.411, 6.215], [1.587, 9.818, 9.728], [8.327, 2.252, 3.131], [2.627, 6.114, 7.727], [4.42, 5.247, 1.455], [4.096, 7.921, 6.46], [7.269, 9.477, 9.405], [0.787, 8.915, 6.195], [10.792, 7.977, 8.852], [6.699, 6.496, 2.019], [3.857, 1.928, 4.847], [9.987, 5.023, 3.774], [5.874, 0.814, 10.158], [1.826, 4.774, 1.794], [6.614, 5.26, 7.77], [1.436, 0.495, 1.122], [3.178, 4.32, 5.8], [7.665, 4.802, 5.379], [0.088, 8.634, 0.656], [3.363, 2.257, 7.398], [3.781, 10.323, 0.133], [2.714, 7.233, 1.938], [1.825, 0.791, 3.686], [6.662, 3.869, 1.758], [9.886, 6.475, 6.398], [5.219, 10.69, 3.77], [0.449, 8.007, 3.125], [10.403, 6.218, 1.395], [4.827, 9.453, 8.452], [8.961, 9.615, 7.348]], "Si": [[3.986, 2.947, 6.067], [0.774, 1.057, 2.5], [10.51, 2.453, 6.387], [7.094, 8.058, 2.11], [8.006, 2.951, 1.689], [9.046, 1.003, 3.937], [2.863, 5.137, 9.004], [5.987, 4.627, 9.125], [6.288, 4.788, 6.23], [2.321, 0.147, 10.608], [7.16, 1.77, 9.861], [6.496, 9.925, 4.446], [2.057, 2.34, 8.344], [2.913, 5.802, 1.194], [2.069, 7.831, 3.32], [6.024, 5.272, 1.231], [4.702, 9.344, 6.836], [0.158, 9.153, 9.975], [8.503, 10.287, 8.77], [10.271, 7.756, 1.836]], "Ta": [[10.76, 4.483, 2.16], [3.414, 6.216, 5.97], [10.272, 8.242, 7.068], [5.522, 9.812, 10.216], [3.444, 0.094, 4.415], [9.554, 4.809, 5.63]]}}, "run_times": ["a learned potential's quench at 7 K/ps in LAMMPS, 4 melts to a run, 4 runs (398 atoms): 3,934 to 5,872 s each on 4 vCPUs (AMD EPYC).", "a learned potential's quench of 6 small cells in LAMMPS (81 atoms): 241 s on 4 vCPUs (AMD EPYC).", "r²SCAN relaxation, 6 runs (77 to 81 atoms): 42 to 91 s each on 16 vCPUs (AMD EPYC).", "r²SCAN single point, 6 runs (77 to 81 atoms): 8 to 13 s each on 16 vCPUs (AMD EPYC, Intel Xeon).", "HSE06 single point, 6 runs (77 to 81 atoms): 22 to 29 s each on 16 vCPUs (AMD EPYC)."]}